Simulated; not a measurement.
{"reaction": "HfCp2Cl2 + Si(OH)3(Si(OH)3) → Hf(Si(OH)3)Cp2Cl + SiCl(OH)3", "site": "Si(OH)3(Si(OH)3) stands for an oxygen vacancy, which is an Si–Si bond. The surface is silica.", "what": "Exchange. It breaks Hf–Cl and Si–Si, and makes Hf–Si and Si–Cl.", "abbreviations": {"Cp": "cyclopentadienyl, C5H5"}, "about": "In area-selective deposition, unwanted growth often starts at a few sites or flaws of the surface that should stay bare. This is one first reaction at such a site, of a precursor, a fragment of one, an inhibitor, a co-reactant or a by-product. The second reactant is a small molecule that stands for one site of a surface, and its other groups only cap the bonds that would go on into the solid. It's free in the gas, so it lacks the solid's stiffness, crowding and neighbouring sites, and a cap that bends round and binds can set a value or a trend. Each molecule is taken as a monomer, though some dimerise, as many of Al's do. The entropies and rates are those of two free molecules, so they don't give a chance of sticking to a surface. The reaction was listed by rule, so the same pair may react faster in another way, and its molecules may never have been made. A complex may be held by a cap, and needn't be the lowest. Formulas show which atoms were joined at the start, and no multiple bonds.", "method": {"program": "PySCF 2.15.1, in Gaussian basis sets with density fitting. Elements beyond Kr have scalar-relativistic core potentials, and lighter ones no relativity.", "search": "The learned potential OrbMol-v2 searched each molecule's shapes, conformers and spins. It sought the path from random guesses with the bonds half made, and by drawing the free molecules together, and followed each saddle down on both sides. Isomers of one complex are taken to interconvert freely.", "structures": "The lowest few forms of each molecule and the lowest path's saddles were relaxed in ωB97X-D3(BJ), in def2-TZVP with def2-SVP on C and H. So were that path's intermediates, and the reactants' complex and the deepest one where the potential binds them by over 34 kJ/mol, in one whole spin. That functional also gave the harmonic vibrations (by finite differences), the dipoles, the Mayer bond orders and the Hirshfeld charges, whose free atoms are spherical, spin-restricted Hartree–Fock ones.", "energies": "Single points on those structures in def2-TZVPD, with no counterpoise correction. ωB97M-V is the main method, and each molecule has the spin that is lowest in it. Open shells are unrestricted, and so is a singlet saddle, pair's complex or molecule with a partly filled d shell, where ωB97X-D3(BJ) finds that lower. Those states were tested for stability only in that functional, from which the others start. The d⁰ molecules of Cr, Ru and Os were tested too, unless a doubt says otherwise, but are taken as open shells only where all four functionals prefer that by 8 kJ/mol or more, since exact exchange favours it. Other singlet molecules are restricted and untested. r²SCAN has no exact exchange, and usually puts barriers too low. Spin–orbit coupling is left out, but for the levels of free O, OH and halogen atoms, which are from separate first-order PBE0 runs in our DFT code.", "thermal_terms": "Ideal gases at 1 bar, of rigid rotors with unscaled harmonic vibrations, each in one conformer. The entropy of modes under about 100 cm⁻¹ is damped by Grimme's formula. All the methods share these terms.", "rates": "Transition-state theory from the free reactants over each saddle, with Eckart's tunnelling. That is in series with their meeting, as hard spheres 5 Å across, and with the products' parting, by detailed balance with such a meeting (or for a single product, with its falling apart at kT/h). They're forward rates, in the limit of high pressure, with any complex in a steady state. An error of 10 kJ/mol changes one eightfold at 300 °C. The shared entropies' error can be tenfold too, and isn't in the spread."}, "known_errors": ["Against measurements on small molecules, ωB97M-V missed three of our five marks. Its reaction enthalpies are off by 7 kJ/mol on average (8%) in 27 cases with no transition metal, which passed, and by 20 (24%) in 14 with one, which missed. Its 16 rates of abstraction are off threefold on average, which passed. Its 12 other rates are off twentyfold, and their changes between like cases by 106%, which missed. The worst are its only two of transition metals: Ti(NMe2)4 with NH3 is ten million times too slow, for no known reason, and Fe(CO)4 with H2, which changes spin, 20,000 times too fast. Its 20 activation energies are off by 7 kJ/mol (42%), which missed. In that order CCSD(T), which lacks that Ti case, is off by 6%, 16%, elevenfold, eightfold and 21%. Four more cases have no calculated rate. Nearly all the rates are of silanes and germanes, and none is of Mo, W, Ru, Rh or Ir, nor of an exchange between centres, a silylation, an addition to an oxo or a transfer of O.", "In 47 random cases with a rate, most of them small, a separate search from other random starts gave one over ten times higher in 1 (2%), by 300,000 times, and over ten times lower in 2.", "DFT refines only the potential's lowest saddle for a stage, unless that fails. ", "No site's model was checked against a measurement on a surface. So a small difference between two sites may be chance."], "molecules": {"HfCp2Cl2": {"spin": "singlet", "reacting_bonds": ["Hf–Cl 2.41 Å, order 1.03"], "charges_e": ["Hf +0.51"], "dipole_D": 4.73, "symmetry_number": 2}, "Si(OH)3(Si(OH)3)": {"spin": "singlet", "reacting_bonds": ["Si–Si 2.32 Å, order 0.88"], "charges_e": ["Si +0.42"], "dipole_D": 0.12, "symmetry_number": 2}, "Hf(Si(OH)3)Cp2Cl": {"spin": "singlet", "reacting_bonds": ["Hf–Si 2.67 Å, order 0.90"], "charges_e": ["Hf +0.41"], "dipole_D": 2.38, "symmetry_number": 1}, "SiCl(OH)3": {"spin": "singlet", "reacting_bonds": ["Si–Cl 2.06 Å, order 1.13"], "charges_e": ["Si +0.52"], "dipole_D": 0.68, "symmetry_number": 3}}, "reaction_enthalpy_at_298_K_kJ_mol": {"ωB97M-V": 36.9, "PW6B95-D3(BJ)": 40.4, "PBE0-D3(BJ)": 41.2, "r²SCAN-D4": 45.1, "range": "8.2 kJ/mol, 20% of their mean size", "signs": "agree"}, "of_which_zero_point_kJ_mol": -1.7, "reaction_entropy_at_298_K_J_mol_K": 1.6, "ωB97M-V_reaction_free_energy_at_1_bar_kJ_mol": {"100 °C": 36.5, "200 °C": 36.7, "300 °C": 36.9, "400 °C": 37.1}, "paths": [{"whole_spin": "singlet", "tries": 638, "path": "The lowest found. A lower one may exist.", "stages": [{"saddle_between": "the reactants' complex and the products' complex, by descents on the potential, whose saddle is like this one", "imaginary_mode_cm-1": "154i", "enthalpy_over_the_free_reactants_at_298_K_kJ_mol": {"signs": "agree"}, "of_which_zero_point_kJ_mol": 6.7, "entropy_at_298_K_J_mol_K": -221.6, "parting": ["Hf–Cl 4.57 Å, order 0.00", "Si–Si 2.87 Å, order 0.41"], "forming": ["Hf–Si 3.28 Å, order 0.19", "Si–Cl 2.09 Å, order 1.01"], "other_bonds_between_the_two": ["Hf–O 2.14 Å, order 0.57"], "charge_on_the_first_reactants_atoms_e": 0.22, "structure_Å": "Hf 0.00 0.00 0.00; C -0.42 0.52 -2.39; H -1.28 0.07 -2.88; C -0.41 1.76 -1.69; H -1.25 2.43 -1.53; C 0.92 1.98 -1.23; H 1.24 2.85 -0.66; C 1.71 0.88 -1.60; H 2.76 0.72 -1.37; C 0.88 -0.03 -2.32; H 1.20 -0.99 -2.73; C -2.15 0.10 1.26; H -2.40 1.00 1.81; C -1.44 -1.03 1.76; H -1.03 -1.12 2.76; C -1.35 -1.98 0.72; H -0.84 -2.95 0.79; C -1.96 -1.44 -0.43; H -2.05 -1.94 -1.40; C -2.47 -0.15 -0.10; H -3.01 0.52 -0.75; Cl -3.16 3.29 0.17; Cl 1.73 -1.65 0.34; O 1.46 3.43 2.05; H 1.44 4.31 1.65; Si -0.03 2.65 1.93; O 0.78 1.05 1.69; H 1.74 1.12 1.78; O -0.56 2.48 3.52; H 0.11 2.44 4.21; Si -1.79 4.68 0.91; O -0.38 4.83 0.04; H -0.41 5.66 -0.46; O -2.47 6.10 0.40; H -3.26 6.37 0.87; O -1.87 4.85 2.53; H -1.65 4.10 3.11"}], "lowest_complexes_found": [{"what": "the reactants' complex", "enthalpy_over_the_free_reactants_at_298_K_kJ_mol": {"ωB97M-V": -46.3, "PW6B95-D3(BJ)": -47.6, "PBE0-D3(BJ)": -40.2, "r²SCAN-D4": -37.6, "range": "10.0 kJ/mol, 23% of their mean size", "signs": "agree"}, "entropy_at_298_K_J_mol_K": -206.9, "parting": ["Hf–Cl 2.62 Å, order 0.63", "Si–Si 2.32 Å, order 0.89"], "forming": ["Hf–Si 3.72 Å, order 0.00", "Si–Cl 3.45 Å, order 0.03"], "other_bonds_between_the_two": ["Hf–O 2.26 Å, order 0.42"], "charge_on_the_first_reactants_atoms_e": 0.0}]}], "rates": {"°C": [100, 200, 300, 400], "log10_rate_constant_cm3_per_molecule_and_s": {"ωB97M-V": [-31.7, -28.8, -26.9, -25.5], "PW6B95-D3(BJ)": [-32.1, -29.1, -27.1, -25.7], "PBE0-D3(BJ)": [-33.6, -30.2, -28.1, -26.5], "r²SCAN-D4": [-33.8, -30.5, -28.3, -26.7], "range": [2.1, 1.7, 1.4, 1.2]}, "ωB97M-V_log10_chance_per_collision": [-22.0, -19.2, -17.3, -16.0], "ωB97M-V_limited_at_300_°C_by": "a saddle", "ωB97M-V_tunnelling_factor_at_the_highest_saddle": [1.0, 1.0, 1.0, 1.0]}, "doubts": ["Some of these results are doubtful; see the notes after them."], "notes_on_the_results": {"doubts": ["The highest saddle is also held by another of the model's groups (Hf–O 2.14 Å, order 0.57). Unless that is a neighbouring group of the site itself, a surface may not offer it, so the saddle may lie too low."]}, "run_times": ["search over shapes, conformers and spins, with the learned potential OrbMol-v2, 3 runs (8 to 23 atoms): 30 to 182 s each on 4 vCPUs (AMD EPYC).", "ωB97X-D3(BJ) relaxations and vibrations, and single points in four functionals, in PySCF, 2 runs (23 to 29 atoms): 2,091 to 6,304 s each on 16 vCPUs (AMD EPYC, Intel Xeon).", "ωB97X-D3(BJ) relaxations and vibrations, and single points in four functionals, in PySCF, 2 runs (8 to 14 atoms): 154 to 511 s each on 8 vCPUs (AMD EPYC).", "search over shapes, conformers and spins, with the learned potential OrbMol-v2 (29 atoms): 349 s on 16 vCPUs (AMD EPYC).", "search for a reaction's path, with the learned potential OrbMol-v2, 2 runs (37 atoms): 5,643 to 6,525 s each on 16 vCPUs (AMD EPYC).", "ωB97X-D3(BJ) saddle search and vibrations, and single points in four functionals, in PySCF (37 atoms): 12,104 s on 32 vCPUs (AMD EPYC).", "ωB97X-D3(BJ) relaxation of a complex, its vibrations, and single points in four functionals, in PySCF (37 atoms): 12,719 s on 32 vCPUs (AMD EPYC)."]}